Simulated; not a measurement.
{"material": "Fd-3m LiGa(100) on Pnma PbBr₂(100)", "family": "metals on semiconductors and insulators", "design": {"substrate": "PbBr2", "film": "LiGa", "fit": 1}, "method": "One abrupt interface between two stoichiometric slabs in vacuum, at 0 K, with the film strained to the substrate. Indices are on the axes of each space group's standard setting. Each crystal was relaxed beforehand in r²SCAN+rVV10 in VASP. The learned potential PET-MAD ranked its faces and endings, and with D3 chose the arrangement, and but for magnetic metals and some other magnets set the film's thinning and inner displacements and each slab's far face, which DFT holds as they are. r²SCAN+rVV10 in our DFT code (PAW, 480 eV, dipole correction) relaxed up to 6 Å on each side of the interface, and the same atoms of each slab alone, for up to three pairs of endings. The values are those of the pair with the highest work of separation less the cost of its two cuts, which is the potential's less what the bare slabs gain in DFT. Band edges are those of the unstrained bulk crystals in HSE06, plus any spin–orbit shift, lined up by the atoms' potentials in each slab's middle, and followed to the interface along any field there. The spin–orbit shifts of PbBr₂ are HSE06's own, on that build. They're how far the whole zone's edges move, against the mean potential, when the coupling is turned on.", "check_against_measurements": {"summary": "The barriers were compared with published measurements on 249 pairs, whatever face was measured and with a pair's two barriers related by its measured gap, and were 0.45 eV off for electrons and 0.53 for holes (root mean square), with the largest misses on wide gaps. Their differences between two substrates under one metal beat predicting none, though for electrons only narrowly without the gaps of over 5 eV, but those between two metals on one substrate didn't: they were 0.44 eV off against 0.38, though 70% of those measured at 0.2 eV or more had the right sign. The works were compared with those of 62 pairs, mostly from liquid drops on ceramics or glass and then raised by 28% (the median by which the solid metals' calculated surface energies exceed their liquids' measured surface tensions), and were 0.76 J/m² too high on average, most of all on nitrides, SiC and diamond, and their differences were worse than predicting none (1.04 against 0.54 J/m²). The dipole is unchecked. Where two metals' barriers were calculated to differ by 0.65 eV or more, the measured difference was typically a third of that, so a ranking of metals is the calculation's, and may not hold in real contacts. The 25 electron barriers that were calculated at 0.6 eV or less, with 1.5 eV or more for holes, were 0.5 eV too low on average. About a fifth of the library was added after this comparison: most of its magnets, ordered alloys and semimetals, every crystal of over 24 atoms, and those with Pr, Nd or a noble gas. Eleven electron barriers with those metals, seven of them Cr's, were then 0.77 eV off, or 0.43 without Cr on BN, which was 2.2 eV too low. Three more were stopped unfinished.", "properties": {"electron barrier": {"bar": "missed, with an error in a change of substrate of 0.63 eV, against a bar of 0.40 and 1.31 for predicting no change", "least_change_taken_as_resolved": "0.65 eV"}, "hole barrier": {"bar": "missed, with an error in a change of substrate of 0.80 eV, against a bar of 0.40 and 1.71 for predicting no change", "least_change_taken_as_resolved": "0.8 eV"}}, "failed": {"a barrier's change between two metals on one substrate": "an error of 0.44 eV, against a bar of 0.40 and 0.38 for predicting no change", "work of separation": "an error in a change of 1.04 J/m², against a bar of 0.45 and 0.54 for predicting no change"}}, "known_limit": "Against measurements of liquid metals on crystals with a gap, this method's works of separation did worse than predicting no change. They are those of ideal, clean faces, and can be many times the measured ones, above all on diamond, SiC and nitrides.", "warnings": ["Nothing tests how far the two crystals would react in time, or whether this interface could be grown. Other faces, endings or oxygen contents can give very different values."], "caution": "Some of these results are doubtful; see the notes after them.", "substrate": {"formula": "PbBr2", "space_group": "Pnma", "lattice_lengths_A": [8.011, 4.732, 9.574], "face": "(100)", "cells_in_the_ending": 1, "outer_planes_before_relaxing": "Br, Br at 1.3 Å, Pb₂ at 2.1 Å (the cut goes through a plane of Br₂, and leaves it partly filled, with Br)", "on_the_relaxed_bare_face": "each element's outermost atom lies at a depth of 0.0 Å for Br and 1.7 Å for Pb", "hse06_gap_eV": 3.39, "r2scan_rvv10_gap_without_spin_orbit_coupling_eV": 3.55, "spin_orbit_coupling_included": true, "bare_ionisation_energy_eV": 7.82, "bare_electron_affinity_eV": 4.42}, "film": {"formula": "LiGa", "space_group": "Fd-3m", "lattice_lengths_A": [6.139, 6.139, 6.139], "face": "(100)", "cells_in_the_ending": 1, "outer_planes_before_relaxing": "LiGa, LiGa at 1.5 Å", "on_the_relaxed_bare_face": "each element's outermost atom lies at a depth of 0.0 Å for Li and 0.5 Å for Ga", "note": "The lattice lengths are the unstrained crystal's, and the bare levels the strained film's.", "bare_work_function_eV": 3.75}, "fit": "5 cells of LiGa(100) on 2 of PbBr₂(100), with [031] along [010], in 90.6 Å² and 140 atoms; the film is strained by −1.4% and −2.5% in the plane and +2.0% along its normal", "values": {"electron_barrier_eV": 0.37, "hole_barrier_eV": 3.03, "work_of_separation_J_per_m2": 0.71, "shortest_distance_across_A": 2.46, "interface_dipole_eV": -1.04}, "standard_errors": {}, "definitions": {"electron_barrier_eV": "The substrate's conduction edge less the Fermi level.", "hole_barrier_eV": "The Fermi level less the substrate's valence edge.", "work_of_separation_J_per_m2": "The energy to part the interface into two relaxed slabs, with the film still strained.", "shortest_distance_across_A": "The shortest distance between an atom of the substrate and one of the film.", "interface_dipole_eV": "How far joining raises the film's levels against the substrate's, from where a common vacuum level puts them."}, "search": ["the learned potential PET-MAD, with D3's dispersion, relaxed 32 placings of 2 pairs of endings, and has a work of separation of 0.79 J/m² for this one", "PbBr₂ ends, before relaxing and in one cell of its face, in Br, Br at 1.3 Å, Pb₂ at 2.1 Å (the cut goes through a plane of Br₂, and leaves it partly filled, with Br)", "LiGa ends, before relaxing and in one cell of its face, in LiGa, LiGa at 1.5 Å"], "other_endings": ["in the same DFT with PbBr₂ ending in Br, Pb at 1.0 Å, Br₂ at 2.9 Å (the cut goes through a plane of Pb₂, and leaves it partly filled, with Pb), which ranks 0.28 J/m² behind: electron barrier 0.81 eV, hole barrier 2.58 eV, dipole −1.17 eV and work of separation 0.41 J/m², with a bare ionisation energy of 7.51 eV for PbBr₂ and Li–Br nearest across (its joined cell's furthest atom, of Br, moved 1.95 Å; less sure, for a rearranged joined cell and the start of a reaction or of mixing)"], "bonding": "shortest distance across 2.46 Å (Li–Br, the film's atom first); contacts within 1.17 times their covalent radii and 0.7 Å of both atoms' shortest: Li–Br 8.8 per nm² at 2.46–2.86 Å, Ga–Br 1.1 per nm² at 2.55 Å, Ga–Pb 2.2 per nm² at 2.87–2.98 Å", "structure": {"cell_A": [[9.463, 0.0, 0.0], [0.0, 9.574, 0.0], [0.0, 0.0, 48.0]], "symbols": "Br Br Pb Pb Br Br Br Br Pb Pb Br Br Br Br Pb Pb Br Br Br Br Pb Pb Br Br Br Br Pb Pb Br Br Br Br Pb Pb Br Br Br Br Pb Pb Br Br Br Br Pb Pb Br Br Br Br Pb Pb Br Br Br Br Pb Pb Br Br Li Ga Li Ga Li Ga Li Ga Li Ga Li Ga Li Ga Li Ga Li Ga Li Ga Li Ga Li Ga Li Ga Li Ga Li Ga Li Ga Li Ga Li Ga Li Ga Li Ga Li Ga Li Ga Li Ga Li Ga Li Ga Li Ga Li Ga Li Ga Li Ga Li Ga Li Ga Li Ga Li Ga Li Ga Li Ga Li Ga Li Ga Li Ga Li Ga Li Ga", "substrate_atoms": 60, "positions_from_the_learned_potential_A": [[3.58, 6.45, 7.05], [1.19, 9.35, 7.97], [1.25, 6.34, 8.82], [3.55, 1.09, 9.39], [3.55, 4.07, 9.78], [3.54, 8.07, 10.9], [1.18, 1.62, 11.35], [1.18, 5.55, 12.23], [1.18, 8.7, 12.98], [3.55, 3.92, 13.23], [3.55, 0.75, 13.97], [3.55, 6.34, 14.96], [1.18, 3.23, 15.25], [1.18, 8.82, 16.25], [1.18, 5.66, 16.98], [3.55, 0.87, 17.24], [3.55, 4.04, 17.97], [3.55, 8.02, 18.97], [1.18, 1.55, 19.25], [1.18, 5.54, 20.25], [1.18, 8.7, 20.99], [3.55, 3.92, 21.24], [3.6, 0.55, 22.23], [3.29, 6.37, 23.0], [1.22, 3.09, 23.08], [2.07, 7.96, 26.26], [1.07, 5.21, 25.01], [3.18, 1.24, 26.35], [3.74, 4.38, 26.22], [0.31, 2.32, 26.52], [8.31, 6.45, 7.05], [5.93, 9.35, 7.97], [5.98, 6.34, 8.82], [8.28, 1.09, 9.39], [8.28, 4.07, 9.78], [8.28, 8.07, 10.9], [5.92, 1.62, 11.35], [5.92, 5.55, 12.23], [5.91, 8.7, 12.98], [8.28, 3.92, 13.23], [8.28, 0.75, 13.97], [8.28, 6.34, 14.96], [5.91, 3.23, 15.25], [5.91, 8.82, 16.25], [5.91, 5.66, 16.98], [8.28, 0.87, 17.24], [8.28, 4.04, 17.97], [8.28, 8.02, 18.97], [5.91, 1.55, 19.25], [5.91, 5.54, 20.25], [5.91, 8.7, 20.99], [8.28, 3.92, 21.24], [8.24, 0.54, 22.23], [8.45, 6.39, 23.04], [5.98, 3.38, 23.35], [5.67, 9.07, 25.85], [5.78, 5.94, 24.63], [8.73, 8.96, 26.74], [8.01, 5.88, 26.73], [6.1, 2.45, 28.13], [0.74, 7.05, 40.95], [3.58, 6.09, 40.5], [1.69, 5.13, 38.93], [2.64, 8.0, 38.96], [3.58, 6.09, 37.36], [0.75, 7.05, 37.31], [2.64, 8.0, 35.76], [1.69, 5.13, 35.74], [0.72, 7.04, 34.16], [3.63, 6.07, 34.17], [1.78, 5.13, 32.64], [2.67, 7.96, 32.65], [3.55, 6.03, 31.04], [0.79, 7.05, 31.03], [2.53, 7.61, 28.72], [1.62, 5.1, 29.5], [2.64, 3.22, 40.95], [5.48, 2.26, 40.5], [3.58, 1.3, 38.93], [4.53, 4.17, 38.96], [5.48, 2.26, 37.36], [2.64, 3.22, 37.31], [4.53, 4.18, 35.76], [3.58, 1.3, 35.74], [2.67, 3.19, 34.17], [5.47, 2.24, 34.2], [3.68, 1.31, 32.5], [4.56, 4.08, 32.54], [5.37, 2.08, 30.51], [2.59, 3.16, 30.94], [4.25, 4.42, 28.64], [2.94, 0.91, 29.3], [6.42, 5.13, 40.95], [9.26, 4.17, 40.5], [7.37, 3.22, 38.93], [8.32, 6.09, 38.96], [9.26, 4.17, 37.36], [6.42, 5.13, 37.31], [8.31, 6.09, 35.76], [7.37, 3.22, 35.74], [6.41, 5.15, 34.12], [9.24, 4.2, 34.17], [7.25, 3.17, 32.53], [8.26, 6.19, 32.57], [9.43, 4.26, 31.3], [6.4, 5.2, 30.98], [8.44, 6.04, 29.12], [7.78, 3.43, 29.79], [8.32, 1.3, 40.95], [1.69, 0.34, 40.5], [9.26, 8.96, 38.93], [0.75, 2.26, 38.96], [1.69, 0.35, 37.36], [8.32, 1.3, 37.31], [0.74, 2.26, 35.76], [9.26, 8.96, 35.74], [8.28, 1.29, 34.15], [1.7, 0.34, 34.19], [9.15, 8.91, 32.55], [0.75, 2.27, 32.7], [1.66, 0.33, 31.33], [8.41, 1.31, 31.04], [0.72, 2.46, 28.93], [0.18, 9.16, 29.48], [4.53, 8.96, 40.95], [7.37, 8.0, 40.5], [5.48, 7.05, 38.93], [6.42, 0.34, 38.96], [7.37, 8.0, 37.36], [4.53, 8.96, 37.31], [6.42, 0.35, 35.76], [5.48, 7.05, 35.74], [4.55, 8.98, 34.17], [7.34, 8.03, 34.19], [5.52, 7.14, 32.47], [6.38, 0.37, 32.53], [7.31, 8.27, 30.59], [4.43, 8.89, 30.86], [5.41, 9.37, 28.26], [5.31, 6.91, 29.42]], "relaxed_positions_A": [[3.58, 6.45, 7.05], [1.19, 9.35, 7.97], [1.25, 6.34, 8.82], [3.55, 1.09, 9.39], [3.55, 4.07, 9.78], [3.54, 8.07, 10.9], [1.18, 1.62, 11.35], [1.18, 5.55, 12.23], [1.18, 8.7, 12.98], [3.55, 3.92, 13.23], [3.55, 0.75, 13.97], [3.55, 6.34, 14.96], [1.18, 3.23, 15.25], [1.18, 8.82, 16.25], [1.18, 5.66, 16.98], [3.55, 0.87, 17.24], [3.55, 4.04, 17.97], [3.55, 8.02, 18.97], [1.18, 1.55, 19.25], [1.18, 5.54, 20.25], [1.18, 8.7, 20.99], [3.55, 3.92, 21.24], [3.6, 0.58, 22.2], [3.32, 6.39, 22.94], [1.22, 3.11, 23.05], [1.99, 7.99, 26.15], [1.07, 5.14, 25.15], [3.16, 1.24, 26.35], [3.81, 4.38, 26.15], [0.29, 2.36, 26.46], [8.31, 6.45, 7.05], [5.93, 9.35, 7.97], [5.98, 6.34, 8.82], [8.28, 1.09, 9.39], [8.28, 4.07, 9.78], [8.28, 8.07, 10.9], [5.92, 1.62, 11.35], [5.92, 5.55, 12.23], [5.91, 8.7, 12.98], [8.28, 3.92, 13.23], [8.28, 0.75, 13.97], [8.28, 6.34, 14.96], [5.91, 3.23, 15.25], [5.91, 8.82, 16.25], [5.91, 5.66, 16.98], [8.28, 0.87, 17.24], [8.28, 4.04, 17.97], [8.28, 8.02, 18.97], [5.91, 1.55, 19.25], [5.91, 5.54, 20.25], [5.91, 8.7, 20.99], [8.28, 3.92, 21.24], [8.24, 0.56, 22.2], [8.46, 6.39, 23.01], [6.0, 3.39, 23.3], [5.59, 9.02, 25.75], [5.8, 6.01, 24.59], [8.71, 8.98, 26.81], [8.0, 5.89, 26.7], [6.15, 2.38, 28.05], [0.73, 7.04, 40.98], [3.57, 6.08, 40.54], [1.68, 5.12, 38.97], [2.63, 7.99, 38.99], [3.57, 6.08, 37.4], [0.74, 7.03, 37.35], [2.63, 7.99, 35.79], [1.68, 5.12, 35.77], [0.71, 7.02, 34.17], [3.62, 6.06, 34.18], [1.78, 5.12, 32.62], [2.66, 7.93, 32.63], [3.54, 6.03, 30.96], [0.78, 7.03, 31.01], [2.55, 7.6, 28.63], [1.61, 5.09, 29.41], [2.63, 3.21, 40.98], [5.47, 2.25, 40.54], [3.57, 1.29, 38.97], [4.52, 4.16, 38.99], [5.47, 2.25, 37.4], [2.63, 3.2, 37.35], [4.52, 4.16, 35.79], [3.57, 1.29, 35.77], [2.66, 3.19, 34.19], [5.47, 2.24, 34.2], [3.67, 1.32, 32.49], [4.53, 4.06, 32.51], [5.37, 2.07, 30.46], [2.57, 3.17, 30.9], [4.28, 4.48, 28.59], [2.96, 0.93, 29.3], [6.41, 5.12, 40.98], [9.25, 4.16, 40.54], [7.36, 3.2, 38.97], [8.31, 6.07, 38.99], [9.25, 4.16, 37.4], [6.41, 5.12, 37.35], [8.3, 6.08, 35.79], [7.36, 3.2, 35.77], [6.39, 5.13, 34.11], [9.23, 4.19, 34.18], [7.24, 3.16, 32.48], [8.25, 6.18, 32.54], [9.44, 4.26, 31.23], [6.35, 5.18, 30.96], [8.39, 6.05, 29.12], [7.74, 3.41, 29.75], [8.31, 1.29, 40.98], [1.68, 0.33, 40.54], [9.25, 8.95, 38.97], [0.74, 2.24, 38.99], [1.68, 0.33, 37.4], [8.31, 1.29, 37.35], [0.73, 2.25, 35.79], [9.25, 8.95, 35.77], [8.28, 1.29, 34.16], [1.69, 0.32, 34.19], [9.16, 8.89, 32.54], [0.74, 2.28, 32.68], [1.67, 0.33, 31.33], [8.4, 1.3, 31.03], [0.69, 2.45, 28.9], [0.18, 9.13, 29.51], [4.52, 8.95, 40.98], [7.36, 7.99, 40.54], [5.46, 7.03, 38.97], [6.41, 0.33, 38.99], [7.36, 7.99, 37.4], [4.52, 8.95, 37.35], [6.41, 0.33, 35.79], [5.47, 7.03, 35.77], [4.53, 8.97, 34.17], [7.31, 8.01, 34.19], [5.5, 7.12, 32.45], [6.38, 0.37, 32.52], [7.32, 8.29, 30.59], [4.42, 8.88, 30.84], [5.45, 9.35, 28.21], [5.39, 6.95, 29.4]], "largest_force_eV_per_A": 0.028}, "notes_on_the_results": {"warnings": ["PbBr₂'s bare levels, and so the dipole, are those of its partly filled plane, and may be far from a real surface's. So may the line-up, where the crystals hardly bond.", "The joined cell has rearranged, moving an atom of Br in PbBr₂ by 2.2 Å and an atom of Li in LiGa by 1.7 Å, and another search could end elsewhere.", "Alone, the slab of PbBr₂ has rearranged, moving an atom of Br by 3.8 Å. Its bare levels are that slab's, and the work is measured against it.", "The comparison with measurements had no search of the whole zone, and took every spin–orbit shift from r²SCAN, so it doesn't test how the edges of PbBr₂ are found here."]}, "run_times": ["structure search with the learned potential PET-MAD and D3 (140 atoms): 335 s on 16 vCPUs (AMD EPYC).", "r²SCAN+rVV10 potentials and edges of a bulk crystal in our DFT code (12 atoms): 5 s on 16 vCPUs (AMD EPYC).", "HSE06 band edges of a bulk crystal in our DFT code (12 atoms): 11 s on 16 vCPUs (AMD EPYC).", "r²SCAN+rVV10 relaxation of a slab in our DFT code, 5 runs (60 to 140 atoms): 22 to 457 s each on 16 vCPUs (AMD EPYC, Intel Xeon).", "r²SCAN+rVV10 single point of a slab in our DFT code, 4 runs (60 to 140 atoms): 38 to 421 s each on 16 vCPUs (AMD EPYC, Intel Xeon).", "r²SCAN+rVV10 single point of a slab in our DFT code (140 atoms): 376 s on 60 vCPUs (AMD EPYC).", "HSE06 band edges of PbBr₂, at listed points and over the zone, in our DFT code (12 atoms): 16 s on 16 vCPUs (AMD EPYC).", "HSE06 band edges of PbBr₂ over the zone, without and with spin–orbit coupling, each started from r²SCAN, in our DFT code (12 atoms): 86 s on 16 vCPUs (Intel Xeon)."]}